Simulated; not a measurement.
{"material": "amorphous Ge₃₆Se₆₄", "family": "chalcogenide glasses", "design": {"Ge": 36, "As": 0, "Sb": 0, "Si": 0, "Ga": 0, "chalcogens": {"Se": 100}}, "nominal_atomic_percent": {"Ge": 36, "Se": 64.0}, "method": "One small cell of this glass, which a learned potential quenched from the melt. r²SCAN-D3 in the DFT code relaxed the atoms without spin, in a cell whose volume the potential had set, and HSE06 was run on the result. A gap lies between a cell's highest filled and lowest empty levels at Γ. The gap without tail states leaves about four orbitals per hundred atoms out of each band. The formation energy is from the elements' crystals, with no correction. The quench is many orders of magnitude faster than any real melt's, and the glass has no hydrogen or pores, so a deposited film may be denser or lighter. This composition may crystallise or unmix when it is really melted. In tests r²SCAN-D3 lowered the potential's resting cells by 20 to 75 meV/atom, so the potential's structures are approximate.", "check_against_measurements": "None of these values has been checked against measurements.", "atoms_in_the_cell": {"Ge": 29, "Se": 51}, "shows_crystalline_order": false, "formation_energy_ev_per_atom": -0.18, "r2scan_gap_ev": 1.062, "r2scan_gap_without_tail_states_ev": 1.695, "hse06_gap_ev": 1.421, "hse06_gap_without_tail_states_ev": 2.238, "relaxation": {"converged": true, "steps": 8, "energy_change_ev": -1.13, "largest_force_left_ev_per_angstrom": 0.035}, "structure_from_the_learned_potential": {"cubic_cell_side_angstrom": 13.5, "positions_angstrom": {"Ge": [[7.507, 6.204, 11.905], [4.251, 13.414, 0.738], [7.972, 9.6, 4.11], [10.167, 4.906, 11.065], [4.722, 5.514, 6.735], [2.427, 3.239, 9.682], [5.924, 3.061, 13.047], [6.112, 1.988, 3.007], [12.725, 12.874, 6.109], [0.921, 9.923, 5.079], [5.472, 2.63, 9.378], [4.974, 3.877, 4.641], [13.012, 3.941, 10.333], [9.155, 3.648, 4.153], [1.91, 3.643, 3.874], [2.361, 8.18, 8.104], [10.356, 7.253, 2.702], [12.478, 8.516, 1.869], [3.03, 12.078, 6.807], [9.699, 11.303, 11.805], [8.365, 6.307, 5.577], [1.314, 8.401, 12.079], [12.526, 2.739, 3.82], [2.829, 10.931, 13.015], [10.204, 12.613, 8.945], [7.954, 9.222, 9.226], [7.926, 1.046, 6.845], [9.812, 10.907, 1.696], [9.967, 8.778, 11.974]], "Se": [[10.751, 3.418, 2.403], [4.807, 0.013, 6.047], [6.729, 12.504, 6.982], [0.749, 8.136, 3.486], [1.369, 3.679, 11.762], [3.707, 11.375, 8.988], [7.579, 5.369, 3.502], [11.129, 2.743, 11.15], [6.662, 2.991, 7.355], [2.625, 6.652, 6.294], [8.621, 8.768, 1.677], [8.188, 5.291, 9.81], [7.355, 8.62, 11.712], [12.085, 10.767, 1.05], [11.565, 1.405, 5.536], [6.555, 7.156, 6.85], [3.785, 2.181, 0.153], [0.891, 1.904, 2.613], [5.496, 5.426, 12.895], [1.017, 10.675, 11.492], [3.08, 2.653, 5.667], [9.896, 8.159, 5.08], [9.835, 4.552, 6.239], [7.549, 2.604, 1.179], [9.443, 5.639, 13.213], [3.197, 8.649, 0.025], [6.961, 2.073, 11.14], [13.332, 11.804, 4.104], [5.673, 13.137, 2.576], [1.121, 13.387, 7.434], [4.803, 12.072, 12.34], [9.399, 11.582, 3.884], [3.596, 4.936, 2.892], [1.838, 7.017, 10.164], [8.739, 12.389, 0.192], [11.097, 11.376, 7.138], [8.225, 1.413, 4.382], [4.495, 9.23, 8.44], [11.534, 12.534, 10.892], [8.113, 11.765, 9.949], [13.024, 7.339, 13.295], [3.591, 1.19, 9.473], [0.54, 3.427, 8.265], [0.414, 9.405, 7.384], [13.487, 4.728, 4.699], [12.0, 6.066, 10.131], [3.213, 10.479, 5.075], [10.339, 8.803, 9.573], [9.755, 1.347, 8.318], [4.31, 4.782, 9.356], [2.191, 12.329, 1.318]]}}, "structure_relaxed_by_dft": {"cubic_cell_side_angstrom": 13.5, "positions_angstrom": {"Ge": [[7.436, 6.275, 11.938], [4.414, 13.286, 0.721], [7.924, 9.605, 3.843], [10.036, 4.876, 10.976], [4.808, 5.474, 6.758], [2.352, 3.216, 9.847], [5.985, 3.122, 13.217], [6.056, 1.789, 3.018], [12.715, 12.861, 6.093], [0.979, 9.839, 5.079], [5.46, 2.644, 9.555], [4.979, 3.815, 4.663], [12.913, 3.924, 10.406], [9.167, 3.672, 4.154], [1.912, 3.68, 3.916], [2.25, 8.155, 8.197], [10.453, 7.244, 2.685], [12.552, 8.596, 1.852], [3.068, 12.189, 6.764], [9.772, 11.274, 11.768], [8.36, 6.369, 5.496], [1.396, 8.316, 12.121], [12.571, 2.733, 3.886], [2.945, 10.879, 12.927], [10.164, 12.694, 8.964], [7.949, 9.229, 9.178], [7.767, 1.045, 6.889], [9.911, 11.016, 1.612], [10.031, 8.706, 11.791]], "Se": [[10.752, 3.242, 2.455], [4.686, 0.274, 5.974], [6.642, 12.49, 6.727], [1.036, 8.327, 3.251], [1.234, 3.57, 11.903], [3.735, 11.449, 8.942], [7.656, 5.355, 3.429], [10.997, 2.706, 11.152], [6.449, 2.939, 7.404], [2.641, 6.572, 6.517], [8.89, 8.808, 1.501], [8.024, 5.388, 9.805], [7.345, 8.659, 11.746], [12.162, 10.806, 0.897], [11.614, 1.409, 5.612], [6.572, 7.282, 6.719], [3.926, 2.135, 0.431], [0.876, 1.972, 2.589], [5.477, 5.463, 13.027], [1.091, 10.571, 11.469], [3.04, 2.658, 5.725], [9.796, 8.245, 5.038], [9.841, 4.614, 6.225], [7.645, 2.595, 1.272], [9.325, 5.509, 13.159], [3.395, 8.597, 13.376], [6.966, 2.091, 11.306], [13.066, 11.534, 4.205], [5.957, 12.91, 2.43], [1.126, 13.459, 7.349], [4.943, 12.0, 12.287], [9.351, 11.613, 3.785], [3.588, 4.982, 2.96], [1.621, 6.908, 10.171], [8.857, 12.482, 0.113], [10.972, 11.527, 7.081], [8.232, 1.452, 4.48], [4.347, 9.253, 8.544], [11.581, 12.608, 10.813], [8.14, 11.834, 9.96], [13.184, 7.255, 13.412], [3.58, 1.2, 9.755], [0.54, 3.398, 8.37], [0.358, 9.359, 7.37], [13.457, 4.77, 4.705], [11.881, 6.026, 10.059], [3.211, 10.602, 5.05], [10.3, 8.777, 9.337], [9.534, 1.426, 8.396], [4.265, 4.731, 9.603], [2.296, 12.317, 1.193]]}}, "run_times": ["a learned potential's quench at 0.5 K/ps in LAMMPS, 4 melts to a run, 4 runs (400 atoms): 4,431 to 4,591 s each on 4 vCPUs (Intel Xeon).", "a learned potential's quench of 6 small cells in LAMMPS (80 atoms): 160 s on 4 vCPUs (Intel Xeon).", "r²SCAN-D3 relaxation, 6 runs (80 to 81 atoms): 70 to 404 s each on 16 vCPUs (AMD EPYC).", "r²SCAN-D3 single point, 6 runs (80 to 81 atoms): 10 to 28 s each on 16 vCPUs (AMD EPYC, Intel Xeon).", "HSE06 single point, 6 runs (80 to 81 atoms): 31 to 98 s each on 16 vCPUs (AMD EPYC, Intel Xeon)."]}